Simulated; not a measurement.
{"series": "Adsorption of the methylaluminium chlorides on hydroxylated monoclinic HfO₂(001), with 7.6 bridging OH per nm²", "what_changes": "the number of Cl", "about": "These values are gathered from the members' own records, and the series may have further members that aren't given here. A pair of members is compared in the methods that have both. The methods disagree on it if two put it in opposite orders, each by more than any stated margin, and it's otherwise too close to tell if one is within that margin. Signs are counted likewise. A percentage is null where the mean size is within the margin. Agreement between methods doesn't show that they're right.", "quantities": [{"quantity": "adsorption energy, in eV", "methods_and_checks": ["Plane-wave PAW DFT, with one adsorbate in a periodic slab's cell. A learned potential proposed the poses, r²SCAN+rVV10 relaxed the best, and the other functionals took its lowest structure, which they relaxed again on metals and left as it was elsewhere, so another form may be lower in them. Each value is for the lowest structure found in which the adsorbate stays whole, counted from the clean slab and the free adsorbate, and is negative for binding. A member that reacted in every start, or in effect in its lowest structure, is missing. Reactions weren't searched for and no barrier was calculated, so a member with no remark on a lower product may be only metastable too. Members can also differ in their cell, as each one's coverage shows, and unlike surfaces in their slab's thickness and in how fully they're ended."], "members": [{"member": "AlMe3", "note": "0.9 per nm²; Al bonded to the surface's O at 1.84 Å; counted from the monomer, though its vapour can be largely dimers; its class is unchecked against measurements", "r²SCAN+rVV10": -1.81, "rev-vdW-DF2": -1.46, "RPBE-D3": -1.35, "HSE06-D3": -1.9, "ωB97M-V": -1.82}, {"member": "AlMe2Cl", "note": "0.9 per nm²; Al bonded to the surface's O at 1.82 Å; counted from the monomer, though its vapour can be largely dimers; its class is unchecked against measurements", "r²SCAN+rVV10": -2.28, "rev-vdW-DF2": -1.92, "RPBE-D3": -1.75, "HSE06-D3": -2.4, "ωB97M-V": -2.32}, {"member": "AlCl3", "note": "0.9 per nm²; Al bonded to the surface's O at 1.76 Å, hydrogen-bonded; counted from the monomer, though its vapour can be largely dimers; the search also met a lower product of a reaction, at -3.35 eV in r²SCAN+rVV10; its class is unchecked against measurements", "r²SCAN+rVV10": -2.82, "rev-vdW-DF2": -2.44, "RPBE-D3": -2.29, "HSE06-D3": -3.0, "ωB97M-V": -2.87}], "agreement": {"margin": 0.05, "all methods": {"on_each_member's_sign": {"agree": 3, "disagree": 0}, "on_each_pair's_order": {"agree": 3, "disagree": 0}}, "rev-vdW-DF2 against r²SCAN+rVV10": {"on_each_member's_sign": {"agree": 3, "disagree": 0}, "on_each_pair's_order": {"agree": 3, "disagree": 0}, "mean_difference": 0.363, "mean_absolute_difference_as_percent_of_the_mean_size": 15.8, "mean_absolute_difference_in_changes_between_members_as_percent_of_their_mean_size": 3.0}, "RPBE-D3 against r²SCAN+rVV10": {"on_each_member's_sign": {"agree": 3, "disagree": 0}, "on_each_pair's_order": {"agree": 3, "disagree": 0}, "mean_difference": 0.507, "mean_absolute_difference_as_percent_of_the_mean_size": 22.0, "mean_absolute_difference_in_changes_between_members_as_percent_of_their_mean_size": 6.9}, "HSE06-D3 against r²SCAN+rVV10": {"on_each_member's_sign": {"agree": 3, "disagree": 0}, "on_each_pair's_order": {"agree": 3, "disagree": 0}, "mean_difference": -0.13, "mean_absolute_difference_as_percent_of_the_mean_size": 5.6, "mean_absolute_difference_in_changes_between_members_as_percent_of_their_mean_size": 8.9}, "ωB97M-V against r²SCAN+rVV10": {"on_each_member's_sign": {"agree": 3, "disagree": 0}, "on_each_pair's_order": {"agree": 3, "disagree": 0}, "mean_difference": -0.0333, "mean_absolute_difference_as_percent_of_the_mean_size": 1.4, "mean_absolute_difference_in_changes_between_members_as_percent_of_their_mean_size": 4.0}}}]}